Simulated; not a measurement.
{"reaction": "ScHCl2 + H2 → ScH2Cl + HCl", "what": "Hydrogenolysis in the gas: one H of H2 takes the place of Cl on Sc, and that leaves with the other.", "about": "One reaction of two uncharged molecules in the gas. The first is a precursor for atomic layer or chemical vapour deposition, a fragment of one or the product of its earlier exchanges, and the other a co-reactant, etchant, by-product or radical that it may meet. Such reactions run where doses overlap, and are only analogues of those on a surface. The reaction was listed by rule, so the same pair may react faster in another way, and its molecules may never have been made. Each is taken as a monomer, though some, such as BH3 and many of Al's, dimerise. Formulas show which atoms are joined, and no multiple bonds.", "method": {"program": "PySCF 2.15.1, in Gaussian basis sets with density fitting. Elements beyond Kr have scalar-relativistic core potentials, and lighter ones no relativity.", "search": "The learned potential OrbMol-v2 searched each molecule's shapes, conformers and spins. It sought the path from random guesses with the bonds half made, and by drawing the free molecules together, and followed each saddle down on both sides. Isomers of one complex are taken to interconvert freely.", "structures": "The lowest few forms of each molecule and the lowest path's saddles were relaxed in ωB97X-D3(BJ), in def2-TZVP with def2-SVP on C and H. So were that path's intermediates, and the reactants' complex and the deepest one where the potential binds them by over 34 kJ/mol, in one whole spin. That functional also gave the harmonic vibrations (by finite differences), the dipoles, the Mayer bond orders and the Hirshfeld charges, whose free atoms are spherical, spin-restricted Hartree–Fock ones.", "energies": "Single points on those structures in def2-TZVPD, with no counterpoise correction. ωB97M-V is the main method, and each molecule has the spin that is lowest in it. Open shells are unrestricted, and so is a singlet saddle, pair's complex or molecule with a partly filled d shell, where ωB97X-D3(BJ) finds that lower. Those states were tested for stability only in that functional, from which the others start. The d⁰ molecules of Cr, Ru and Os were tested too, unless a doubt says otherwise, but are taken as open shells only where all four functionals prefer that by 8 kJ/mol or more, since exact exchange favours it. Other singlet molecules are restricted and untested. r²SCAN has no exact exchange, and usually puts barriers too low. Spin–orbit coupling is left out, but for the levels of free O, OH and halogen atoms, which are from separate first-order PBE0 runs in our DFT code.", "CCSD(T)": "On restricted Hartree–Fock orbitals with a frozen core, in def2-TZVPP, plus MP2's change on going to def2-QZVPP. It isn't extrapolated to a complete basis. Transition metals' outer s and p shells, and the d shells of Ga to Br and In to I, are correlated in these valence bases with no counterpoise correction, which overbinds their saddles and complexes (by up to 26 kJ/mol, or 39%, in a few tests in MP2).", "thermal_terms": "Ideal gases at 1 bar, of rigid rotors with unscaled harmonic vibrations, each in one conformer. The entropy of modes under about 100 cm⁻¹ is damped by Grimme's formula. All the methods share these terms.", "rates": "Transition-state theory from the free reactants over each saddle, with Eckart's tunnelling. That is in series with their meeting, as hard spheres 5 Å across, and with the products' parting, by detailed balance with such a meeting (or for a single product, with its falling apart at kT/h). They're forward rates, in the limit of high pressure, with any complex in a steady state. An error of 10 kJ/mol changes one eightfold at 300 °C. The shared entropies' error can be tenfold too, and isn't in the spread."}, "known_errors": ["Against measurements on small molecules, ωB97M-V missed three of our five marks. Its reaction enthalpies are off by 7 kJ/mol on average (8%) in 27 cases with no transition metal, which passed, and by 20 (24%) in 14 with one, which missed. Its 16 rates of abstraction are off threefold on average, which passed. Its 12 other rates are off twentyfold, and their changes between like cases by 106%, which missed. The worst are its only two of transition metals: Ti(NMe2)4 with NH3 is ten million times too slow, for no known reason, and Fe(CO)4 with H2, which changes spin, 20,000 times too fast. Its 20 activation energies are off by 7 kJ/mol (42%), which missed. In that order CCSD(T), which lacks that Ti case, is off by 6%, 16%, elevenfold, eightfold and 21%. Four more cases have no calculated rate. Nearly all the rates are of silanes and germanes, and none is of Mo, W, Ru, Rh or Ir, nor of an exchange between centres, a silylation, an addition to an oxo or a transfer of O.", "In 47 random cases with a rate, most of them small, a separate search from other random starts gave one over ten times higher in 1 (2%), by 300,000 times, and over ten times lower in 2.", "DFT refines only the potential's lowest saddle for a stage, unless that fails. "], "molecules": {"ScHCl2": {"spin": "singlet", "reacting_bonds": ["Sc–Cl 2.28 Å, order 1.05"], "charges_e": ["Sc +0.71"], "dipole_D": 0.46, "symmetry_number": 2}, "H2": {"spin": "singlet", "reacting_bonds": ["H–H 0.76 Å, order 1.00"], "dipole_D": 0.0, "symmetry_number": 2}, "ScH2Cl": {"spin": "singlet", "reacting_bonds": ["Sc–H 1.81 Å, order 0.96"], "charges_e": ["Sc +0.72"], "dipole_D": 0.85, "symmetry_number": 2}, "HCl": {"spin": "singlet", "reacting_bonds": ["H–Cl 1.28 Å, order 0.99"], "dipole_D": 1.26, "symmetry_number": 1}}, "reaction_enthalpy_at_298_K_kJ_mol": {"ωB97M-V": 210.5, "PW6B95-D3(BJ)": 219.3, "PBE0-D3(BJ)": 215.4, "r²SCAN-D4": 227.0, "CCSD(T)": 219.3, "range": "16.5 kJ/mol, 8% of their mean size", "signs": "agree"}, "of_which_zero_point_kJ_mol": 0.5, "reaction_entropy_at_298_K_J_mol_K": 21.6, "ωB97M-V_reaction_free_energy_at_1_bar_kJ_mol": {"100 °C": 202.3, "200 °C": 200.1, "300 °C": 197.9, "400 °C": 195.8}, "paths": [{"whole_spin": "singlet", "tries": 64, "path": "The lowest found. A lower one may exist.", "stages": [{"no_barrier": "On the potential the free products can fall together into the reactants' complex with no barrier. ωB97X-D3(BJ) single points at 23 places on that approach, from +0 to -252 kJ/mol over those molecules in their lowest spins, show none over 4 kJ/mol, though one between two of them wouldn't show, and that functional and basis tend to bind more than ωB97M-V does."}], "lowest_complexes_found": [{"what": "the products' complex", "enthalpy_over_the_free_reactants_at_298_K_kJ_mol": {"ωB97M-V": 158.5, "PW6B95-D3(BJ)": 167.4, "PBE0-D3(BJ)": 160.7, "r²SCAN-D4": 169.5, "range": "11.0 kJ/mol, 7% of their mean size", "signs": "agree"}, "entropy_at_298_K_J_mol_K": -97.4, "parting": ["Sc–Cl 2.66 Å, order 0.34", "H–H 3.89 Å, order 0.00"], "forming": ["Sc–H 1.80 Å, order 0.96", "H–Cl 1.30 Å, order 0.89"], "charge_on_the_first_reactants_atoms_e": 0.08}]}], "rates": {"no_saddle": "The methods enter only by the reaction's free energy, so their agreement says nothing of the rate's error.", "°C": [100, 200, 300, 400], "log10_rate_constant_cm3_per_molecule_and_s": {"ωB97M-V": [-37.7, -31.4, -27.3, -24.4], "PW6B95-D3(BJ)": [-38.9, -32.4, -28.1, -25.1], "PBE0-D3(BJ)": [-38.4, -31.9, -27.8, -24.8], "r²SCAN-D4": [-40.0, -33.2, -28.8, -25.7], "CCSD(T)": [-38.9, -32.4, -28.1, -25.1], "range": [2.3, 1.8, 1.5, 1.3]}, "ωB97M-V_log10_chance_per_collision": [-28.9, -22.6, -18.6, -15.7], "ωB97M-V_limited_at_300_°C_by": "the products' parting, so this is only a ceiling, and the need to line up can make the real rate far lower"}, "run_times": ["search over shapes, conformers and spins, with the learned potential OrbMol-v2, 4 runs (2 to 4 atoms): 10 to 17 s each on 4 vCPUs (AMD EPYC, Intel Xeon).", "ωB97X-D3(BJ) relaxations and vibrations, and single points in four functionals, in PySCF, 4 runs (2 to 4 atoms): 8 to 90 s each on 4 vCPUs (AMD EPYC).", "search for a reaction's path, with the learned potential OrbMol-v2 (6 atoms): 75 s on 16 vCPUs (Intel Xeon).", "ωB97X-D3(BJ) single points along a path, in PySCF (6 atoms): 92 s on 4 vCPUs (Intel Xeon).", "ωB97X-D3(BJ) relaxation of a complex, its vibrations, and single points in four functionals, in PySCF (6 atoms): 150 s on 4 vCPUs (Intel Xeon).", "CCSD(T) in a triple-zeta basis, and MP2 in that and a quadruple-zeta one, in PySCF, 4 runs (2 to 4 atoms): 4 to 147 s each on 4 vCPUs (AMD EPYC)."]}